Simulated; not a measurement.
{"series": "Wet etching by HF₂⁻ with NH₄⁺, with 3 further water molecules: Si–GeH₃, with OH or GeH₃ on the centre", "what_changes": "the number of GeH₃ groups on the centre", "about": "These values are gathered from the members' own records, and the series may have further members that aren't given here. A pair of members is compared in the methods that have both. The methods disagree on it if two put it in opposite orders, each by more than any stated margin, and it's otherwise too close to tell if one is within that margin. Signs are counted likewise. A percentage is null where the mean size is within the margin. Agreement between methods doesn't show that they're right.", "quantities": [{"quantity": "the free-energy barrier at 25 °C, in kJ/mol, as the largest rise from the separate reactants, their complex or an intermediate", "methods_and_checks": ["Each cluster is a free molecule, whose name gives the bond that breaks after a dash, or as atoms 1 and 2 of its SMILES, and one step's rate isn't a film's etch rate. The functionals' values are def2-TZVPD single points by PySCF 2.15.1, in SMD water unless another continuum is named, on B3LYP-D4's structures, which a learned potential proposed, and with B3LYP-D4's vibrations. Any CCSD(T) is Psi4 1.11's DLPNO, with MP2's correction to the basis limit and ωB97M-V's solvation. The separate reactants are the cluster alone, and the etchant with its waters, each at 1 mol/L but for water, which is pure. Every method's barrier is along the path whose top is the lowest found by ωB97M-V, though it may start from a minimum beside that path, and every method's highest free energy is on that same path, which needn't be the lowest by the other methods. These calculations missed their check against measurements. ωB97M-V's barriers are 13 kJ/mol (17%) off on average for molecules in water, and order 49 of 53 clearly different pairs rightly, but its differences are about as far off as the measured ones are large. Against films' etch rates it's 27 kJ/mol (30%) off for Si, Ge and their compounds, and 44 (54%) too low for metals' oxides. It orders only 24 of 35 clear pairs of films rightly, and wrongly makes nitride faster than silica in dilute HF, and Ge slower than Si in H₂O₂.", "The etchant's parts start together, and the cost of bringing them together from a dilute bath is left out."], "members": [{"member": "Si(OH)₃–GeH₃", "note": "Associative. Its zero leaves out the coming together of HF₂⁻ and NH₄⁺ from a dilute bath, whose free energy is +11 kJ/mol by ωB97M-V at 1 mol/L, from three waters round each.", "ωB97M-V": 41.5, "PBE0-D3(BJ)": 44.8, "r²SCAN-D4": 40.0, "LC-ωPBE-D3(BJ)": 61.1, "ωB97M-V in C-PCM": 49.3}, {"member": "Si(GeH₃)(OH)₂–GeH₃", "note": "Associative. Its zero leaves out the coming together of HF₂⁻ and NH₄⁺ from a dilute bath, whose free energy is +11 kJ/mol by ωB97M-V at 1 mol/L, from three waters round each.", "ωB97M-V": 42.3, "PBE0-D3(BJ)": 45.5, "r²SCAN-D4": 40.1, "LC-ωPBE-D3(BJ)": 60.9, "ωB97M-V in C-PCM": 48.7}, {"member": "Si(GeH₃)₂(OH)–GeH₃", "note": "Associative. Its zero leaves out the coming together of HF₂⁻ and NH₄⁺ from a dilute bath, whose free energy is +11 kJ/mol by ωB97M-V at 1 mol/L, from three waters round each.", "ωB97M-V": 59.5, "PBE0-D3(BJ)": 66.9, "r²SCAN-D4": 63.3, "LC-ωPBE-D3(BJ)": 83.4, "ωB97M-V in C-PCM": 65.2}, {"member": "Si(GeH₃)₃–GeH₃", "note": "Direct. Its zero leaves out the coming together of HF₂⁻ and NH₄⁺ from a dilute bath, whose free energy is +11 kJ/mol by ωB97M-V at 1 mol/L, from three waters round each.", "ωB97M-V": 108.9, "PBE0-D3(BJ)": 120.7, "r²SCAN-D4": 114.4, "LC-ωPBE-D3(BJ)": 130.9, "ωB97M-V in C-PCM": 122.5}], "agreement": {"margin": 4.0, "all methods": {"on_each_member's_sign": {"agree": 4, "disagree": 0}, "on_each_pair's_order": {"agree": 5, "disagree": 0, "too_close_to_tell": 1}}, "PBE0-D3(BJ) against ωB97M-V": {"on_each_member's_sign": {"agree": 4, "disagree": 0}, "on_each_pair's_order": {"agree": 5, "disagree": 0, "too_close_to_tell": 1}, "mean_difference": 6.43, "mean_absolute_difference_as_percent_of_the_mean_size": 10.2, "mean_absolute_difference_in_changes_between_members_as_percent_of_their_mean_size": 13.6}, "r²SCAN-D4 against ωB97M-V": {"on_each_member's_sign": {"agree": 4, "disagree": 0}, "on_each_pair's_order": {"agree": 5, "disagree": 0, "too_close_to_tell": 1}, "mean_difference": 1.4, "mean_absolute_difference_as_percent_of_the_mean_size": 5.2, "mean_absolute_difference_in_changes_between_members_as_percent_of_their_mean_size": 12.9}, "LC-ωPBE-D3(BJ) against ωB97M-V": {"on_each_member's_sign": {"agree": 4, "disagree": 0}, "on_each_pair's_order": {"agree": 5, "disagree": 0, "too_close_to_tell": 1}, "mean_difference": 21.0, "mean_absolute_difference_as_percent_of_the_mean_size": 33.3, "mean_absolute_difference_in_changes_between_members_as_percent_of_their_mean_size": 8.3}, "ωB97M-V in C-PCM against ωB97M-V": {"on_each_member's_sign": {"agree": 4, "disagree": 0}, "on_each_pair's_order": {"agree": 5, "disagree": 0, "too_close_to_tell": 1}, "mean_difference": 8.38, "mean_absolute_difference_as_percent_of_the_mean_size": 13.3, "mean_absolute_difference_in_changes_between_members_as_percent_of_their_mean_size": 11.4}}}, {"quantity": "the path's highest free energy above the separate reactants at 25 °C, in kJ/mol", "methods_and_checks": ["Each cluster is a free molecule, whose name gives the bond that breaks after a dash, or as atoms 1 and 2 of its SMILES, and one step's rate isn't a film's etch rate. The functionals' values are def2-TZVPD single points by PySCF 2.15.1, in SMD water unless another continuum is named, on B3LYP-D4's structures, which a learned potential proposed, and with B3LYP-D4's vibrations. Any CCSD(T) is Psi4 1.11's DLPNO, with MP2's correction to the basis limit and ωB97M-V's solvation. The separate reactants are the cluster alone, and the etchant with its waters, each at 1 mol/L but for water, which is pure. Every method's barrier is along the path whose top is the lowest found by ωB97M-V, though it may start from a minimum beside that path, and every method's highest free energy is on that same path, which needn't be the lowest by the other methods. These calculations missed their check against measurements. ωB97M-V's barriers are 13 kJ/mol (17%) off on average for molecules in water, and order 49 of 53 clearly different pairs rightly, but its differences are about as far off as the measured ones are large. Against films' etch rates it's 27 kJ/mol (30%) off for Si, Ge and their compounds, and 44 (54%) too low for metals' oxides. It orders only 24 of 35 clear pairs of films rightly, and wrongly makes nitride faster than silica in dilute HF, and Ge slower than Si in H₂O₂.", "The etchant's parts start together, and the cost of bringing them together from a dilute bath is left out."], "members": [{"member": "Si(OH)₃–GeH₃", "ωB97M-V": 41.5, "PBE0-D3(BJ)": 44.8, "r²SCAN-D4": 40.0, "LC-ωPBE-D3(BJ)": 61.1, "ωB97M-V in C-PCM": 49.3}, {"member": "Si(GeH₃)(OH)₂–GeH₃", "ωB97M-V": 42.3, "PBE0-D3(BJ)": 45.5, "r²SCAN-D4": 40.1, "LC-ωPBE-D3(BJ)": 60.9, "ωB97M-V in C-PCM": 48.7}, {"member": "Si(GeH₃)₂(OH)–GeH₃", "ωB97M-V": 59.5, "PBE0-D3(BJ)": 66.9, "r²SCAN-D4": 63.3, "LC-ωPBE-D3(BJ)": 83.4, "ωB97M-V in C-PCM": 65.2}, {"member": "Si(GeH₃)₃–GeH₃", "ωB97M-V": 108.9, "PBE0-D3(BJ)": 120.7, "r²SCAN-D4": 114.4, "LC-ωPBE-D3(BJ)": 130.9, "ωB97M-V in C-PCM": 122.5}], "agreement": {"margin": 4.0, "all methods": {"on_each_member's_sign": {"agree": 4, "disagree": 0}, "on_each_pair's_order": {"agree": 5, "disagree": 0, "too_close_to_tell": 1}}, "PBE0-D3(BJ) against ωB97M-V": {"on_each_member's_sign": {"agree": 4, "disagree": 0}, "on_each_pair's_order": {"agree": 5, "disagree": 0, "too_close_to_tell": 1}, "mean_difference": 6.43, "mean_absolute_difference_as_percent_of_the_mean_size": 10.2, "mean_absolute_difference_in_changes_between_members_as_percent_of_their_mean_size": 13.6}, "r²SCAN-D4 against ωB97M-V": {"on_each_member's_sign": {"agree": 4, "disagree": 0}, "on_each_pair's_order": {"agree": 5, "disagree": 0, "too_close_to_tell": 1}, "mean_difference": 1.4, "mean_absolute_difference_as_percent_of_the_mean_size": 5.2, "mean_absolute_difference_in_changes_between_members_as_percent_of_their_mean_size": 12.9}, "LC-ωPBE-D3(BJ) against ωB97M-V": {"on_each_member's_sign": {"agree": 4, "disagree": 0}, "on_each_pair's_order": {"agree": 5, "disagree": 0, "too_close_to_tell": 1}, "mean_difference": 21.0, "mean_absolute_difference_as_percent_of_the_mean_size": 33.3, "mean_absolute_difference_in_changes_between_members_as_percent_of_their_mean_size": 8.3}, "ωB97M-V in C-PCM against ωB97M-V": {"on_each_member's_sign": {"agree": 4, "disagree": 0}, "on_each_pair's_order": {"agree": 5, "disagree": 0, "too_close_to_tell": 1}, "mean_difference": 8.38, "mean_absolute_difference_as_percent_of_the_mean_size": 13.3, "mean_absolute_difference_in_changes_between_members_as_percent_of_their_mean_size": 11.4}}}]}